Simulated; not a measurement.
{"film": "amorphous In–Ga–Zn oxide (In:Ga:Zn = 1:1:2)", "defect": "a doubly ionised oxygen vacancy", "series": "Oxygen vacancies in whole cells of amorphous In–Ga–Zn oxides, from film to film", "method": "Plane-wave PAW DFT in our DFT code, at the one k-point (¼, ¼, ¼) and at the film's own fixed lattice. r²SCAN found the structures, with the middle of a smooth cutoff at 330 eV in the searches and then at 540 eV. HSE06, DD-PBE0 and HISS are single points at those structures, at 510 eV. DD-PBE0 has 1/ε∞ = 0.28 of exact exchange, by the film's calculated ε∞, and HISS is a double range-separated hybrid. An even number of electrons was relaxed without spin, and then tested for a lower magnetic state in r²SCAN, but not in the hybrids. \"HSE06, relaxed\" has each structure converged again in HSE06. The search alone was at the k-point (½, ½, ½). A site is named by the metals about its O in the perfect film. A vacancy's site is the O's place that is left over when all O are matched to those by the least movement. The vacancy was relaxed at every O, and again with each near O halfway into it. Further starts came from a learned potential, which relaxed nine hard shakes at every O, and annealed the 16 lowest sites for 16 ps at up to 900 K. The neutral vacancy was relaxed at every O and about the lowest ionised forms, with metals drawn together, but had no anneal of its own, which may raise the level. A neutral form counts only if it keeps its electrons, though one that gives them to the conduction band may lie lower. A minimum or a hop wasn't kept if its atoms that move over 0.5 Å (16 or more, for a neutral form) form a chain across the cell, and so join their own images. A glass can relax for good when it's disturbed. So at low or limiting minima the defect was undone and the film relaxed, and any gain of over 0.05 eV was added back there, and at each minimum that is nearer to that film than to the first. That test can miss a gain, so a low site may still owe some of its depth to one. It can also find a gain that a form hadn't taken, which puts that form too high. A vacancy's O was put back in its own place and in other holes, 24 of them for the lowest sites. Hops between those minima were then tried in rounds, the likeliest to carry the flow first, by nudged elastic bands, and each saddle was converged and relaxed down both sides. It gets the lesser of their gains, and lies no lower than either. A converged elastic band also joins its own ends, at its top, and a low one that failed to was run longer, with twice the images. A band can step over a narrow saddle or a gain, or pass through a minimum or a hop that spans the cell, and so may join its ends too low. A minimum's chain across the cell was counted from the first film. But once the search had ended, up to two refused minima of charge +2 were tested further, if they lay over 0.05 eV under the lowest and had no chain as counted from a film that had relaxed for good. Each was kept if it stayed that low after more tests for a gain, and also after allowing for its change against plain vacancies in a cell four times as large. A gain that those tests found was also added back at any kept minimum that is nearer to its film than to every earlier one. The long-range barrier is the top of the lowest way that was found from a site to its own periodic image, over the cell's lowest site, without the zero-point energy. The diffusivity D is that of one defect in equilibrium on the whole periodic network, as the mean of three axes. The search aims at the lowest way in any direction, so D is often that of one channel, which repeats from cell to cell. Rates are from harmonic transition-state theory with quantum modes and no thermal expansion, times Skodje and Truhlar's tunnelling factor for a parabolic barrier. A prefactor is one saddle's rate divided by exp(−barrier/kT), so it includes the zero-point energy, which the barrier leaves out. Every method's rate has r²SCAN's prefactor, in which any other mode within 15 cm⁻¹ of zero counts as 15. The modes are the whole cell's, at the search's settings. A site's share of the time includes its vibrations' free energy, and a rate from the lowest site counts only for that site's share. Only the sites and saddles that matter most were converged at 540 eV, and have their own hybrids and modes. The rest keep the search's energies, moved as those moved on average, though a hybrid can reorder them by a few tenths of an eV. A linear fit of ours, of the hybrids' energies to interatomic distances, then picked any further minima of charge +2 that a hybrid might put under the lowest, and up to three of those were converged too. One was passed over if it lay in another relaxed film, or if its own or a neighbour's undoing showed a gain in r²SCAN, or by that fit one of over half its depth in a hybrid. No value is the fit's. It also picked saddles to converge, where their assumed heights made a hybrid's way across seem too low or too high. A step's free energy is never taken as lower than that of either end. Where unconverged minima more than halved D in that way, the weightiest were converged too. A missed hop would make D too low, and a missed deeper site too high. A real film also has rarer and deeper sites than one cell, and other defects that trap, so fewer defects should move more slowly there. A formation energy has the Fermi level at the same method's conduction edge, with the atoms at rest, counts O from ½O₂ and H from ½H₂, and has Kumagai and Oba's correction for a charge's images, as the mean over the cell's converged structures at that charge. The level is the Fermi level at which the lowest forms that were found at the two charges tie, wherever they lie in the cell. It's counted from that edge, so one in the gap is negative. D is the vacancy's, as the net flow of O that it carries, and not a tracer's. D at the edge is for the Fermi level at the conduction edge, if the ionised vacancy freely becomes the cell's lowest neutral one, which is assumed not to move. That one's hops would raise it, and a lower neutral form would lower it. It leaves out the charge +1, and the change in vibrations between those two. In, Ga and Zn count as bonded to O within 2.65, 2.35 and 2.5 Å, and to H within 2.45, 2.2 and 2.25. A bond to O is broken or made if it passes that by 0.15 Å on both sides.", "film's_making": "The film is modelled by 8 cubic, periodic and stoichiometric cells of 162 atoms, with no surface and no hydrogen of their own. A learned potential cooled each from a melt, at 30 K/ps from 1,900 to 700 K, at no pressure. Most compositions were cooled more slowly, but those like this one then tend to crystallise. r²SCAN relaxed the cells to zero pressure, though a cube keeps a shear stress of about 1 GPa, and aged them: it put a vacancy (neutral, and +2) or a proton at each O, or a hydride beside each metal atom, relaxed, undid that and relaxed again, and kept any form that was over 0.04 eV lower with no O–O or metal–metal bond. A wider search can still find lower ones. A sputtered or ALD film isn't made so, and its structure may differ.", "known_errors": "An ionised vacancy's change fills much of so small a cell, so one cell's figures are rough. In six cells of different compositions, r²SCAN's search went on with more starts at every O, about 65% more hops and a longer anneal at 1,000 K. That found a lower way across in three, by 0.10 to 0.32 eV, and moved the barrier by 0.13 eV (root mean square; 9%) and D at 300 °C by 0.9 of a decade. In 12 cells the lowest site and the two weightiest saddles were converged again in a cell eight times as large, in r²SCAN at the lower cutoff and with no new search. The heights of 19 saddles moved by 0.27 eV (root mean square; 19% of the mean barrier), and by up to 0.8, while 5 didn't converge. None of those cells was of lowered density. A minimum that is nearer to several relaxed films than to the first takes the greatest of their gains, which may be too much. At the search's own sites every method takes r²SCAN's gain, which the lowest has in about a third of the cells. Some of a site's depth in a hybrid may be a gain of the film's that r²SCAN lacks. The remaining tests were of single hops in such films. At the full cutoff and with opposite finite differences, 12 hops' r²SCAN prefactors moved by 0.08 of a decade (root mean square; 20%), but the harmonic approximation itself wasn't tested. At the same structures, 31 r²SCAN barriers differed in VASP by 0.05 eV (root mean square; 6%). Against the RPA at the same structures, 36 barriers of defects with H were on average 12% lower in r²SCAN, and 7 to 8% in HSE06 and DD-PBE0, while HISS's scattered by 12%. For 24 of bare vacancies, the root mean square difference was 5% in HSE06 and DD-PBE0, 10% in r²SCAN and 14% in HISS.", "lab_check": "We found no measured barrier or rate that is known to be this defect's, so these values are unchecked. Models of films' anneals and transistors' drift that were built on like calculations have missed their tests against measurements.", "cell": {"name": "cell 8", "atoms": "In18 Ga18 Zn36 O90", "side_Å": 12.73, "film's_density_g/cm³": 5.67, "defects_per_cm³": "5e+20"}, "search": "680 relaxations and 630 tried hops gave 645 minima and 376 saddles that were kept. Of those, 9 sites and 7 tops were converged at 540 eV and kept, which in r²SCAN at 300 °C have 97% of the defect's time and 75% of the resistance. The main ones are given.", "lowest_sites": [{"site": "O 131 (In2Zn2)", "film's_change": {"furthest_move": "O by 1.72 Å", "move_over_0.5_Å": "5 O, 5 Zn, 1 Ga and 2 In", "bonds_broken": "2 In–O, 1 Ga–O and 4 Zn–O", "bonds_made": "4 In–O, 1 Ga–O and 7 Zn–O"}, "over_the_lowest_eV": {"r²SCAN": 0.0, "HSE06": 0.12, "DD-PBE0": 0.22, "HISS": 0.6, "HSE06, relaxed": 0.12}, "share_of_the_defect's_time_in_r²SCAN": {"100 °C": "66%", "400 °C": "34%"}}, {"site": "O 131 (In2Zn2)", "film's_change": {"furthest_move": "O by 1.77 Å", "move_over_0.5_Å": "5 O, 1 Ga, 5 Zn and 1 In", "bonds_broken": "1 In–O, 1 Ga–O and 4 Zn–O", "bonds_made": "2 In–O, 1 Ga–O and 6 Zn–O"}, "over_the_lowest_eV": {"r²SCAN": 0.08, "HSE06": 0.21, "DD-PBE0": 0.3, "HISS": 0.67, "HSE06, relaxed": 0.2}, "share_of_the_defect's_time_in_r²SCAN": {"100 °C": "22%", "400 °C": "35%"}}, {"site": "O 96 (InGaZn)", "film's_change": {"furthest_move": "Ga by 3.82 Å", "move_over_0.5_Å": "2 Ga, 2 In, 8 Zn and 7 O", "bonds_broken": "4 In–O, 4 Ga–O and 10 Zn–O", "bonds_made": "6 In–O, 4 Ga–O and 9 Zn–O"}, "over_the_lowest_eV": {"r²SCAN": 0.12, "HSE06": 0.0, "DD-PBE0": 0.0, "HISS": 0.0, "HSE06, relaxed": 0.0}, "share_of_the_defect's_time_in_r²SCAN": {"100 °C": "0%", "400 °C": "0%"}, "notes": ["Here or in a minimum beside it the film itself has relaxed for good, for which 0.52 eV, from the search, was added to every method's energy."]}], "lowest_way_across_in_r²SCAN": {"steps": 16, "sites": "O 142 (In3Zn), O 96 (InGaZn), O 110 (GaZn3), O 129 (InGa2Zn), O 98 (In2Zn2), O 142 (In3Zn)"}, "limiting_steps": [{"step": "O moves into the vacancy", "top": "a saddle", "sites": ["In2Zn2", "In3Zn"], "O_moves_Å": 1.95, "film's_change": {"furthest_move": "O by 1.95 Å", "move_over_0.5_Å": "2 O and 1 In", "bonds_broken": "3 In–O", "bonds_made": "1 In–O"}, "moving_O's_metals": "Zn at 1.88 Å (4 O), In at 2.06 Å (5 O), In at 2.23 Å (5 O), In at 2.60 Å (6 O)", "atoms_within_3.5_Å_of_the_moving_O_xyz": "O 0.00 0.00 0.00; Zn 1.80 -0.33 0.44; In -1.86 0.76 0.43; In -0.69 -1.96 -0.80; O -1.92 -0.37 -1.56; O 1.46 -1.90 -0.88; In -0.38 1.04 -2.35; O 1.65 0.02 2.50; O -1.65 2.37 -0.93; O -1.11 2.23 1.81; O 1.72 0.78 -2.50; Zn 0.62 1.81 2.61; O -2.88 -0.50 1.66", "over_the_lowest_site_eV": {"r²SCAN": 1.02, "HSE06, relaxed": 1.16}, "share_of_the_network's_resistance_in_r²SCAN": {"100 °C": "59%", "400 °C": "46%"}, "sets_the_barrier_in": ["r²SCAN", "HSE06", "DD-PBE0", "HISS", "HSE06, relaxed"]}, {"step": "O moves into the vacancy", "top": "a saddle", "sites": ["GaZn3", "InGaZn"], "O_moves_Å": 1.75, "film's_change": {"furthest_move": "O by 1.75 Å", "move_over_0.5_Å": "4 O and 3 Zn", "bonds_broken": "2 In–O and 3 Zn–O", "bonds_made": "1 In–O and 3 Zn–O"}, "moving_O's_metals": "Ga at 1.84 Å (4 O), Zn at 1.99 Å (4 O), Zn at 2.20 Å (4 O)", "atoms_within_3.5_Å_of_the_moving_O_xyz": "O 0.00 0.00 0.00; Ga 1.40 -0.09 1.19; Zn 0.40 1.54 -1.19; Zn -2.06 0.56 -0.53; O -1.20 1.11 -2.16; In 0.53 -2.59 -0.73; O 1.49 -2.08 1.26; O 0.72 -0.15 2.92; O 2.90 0.70 0.55; O 0.13 -1.98 -2.64; Zn -0.47 2.77 1.74; O -3.27 -0.64 0.33; O -0.43 3.37 -0.13; O 2.09 2.23 -1.65", "imaginary_wavenumber_cm⁻¹": 71, "over_the_lowest_site_eV": {"r²SCAN": 0.96, "HSE06": 1.09, "HISS": 1.52, "HSE06, relaxed": 1.08}, "prefactor_from_r²SCAN's_lowest_site_THz": {"100 °C": 9.1, "200 °C": 10.0}, "share_of_the_network's_resistance_in_r²SCAN": {"100 °C": "22%", "400 °C": "22%"}}, {"step": "the film rearranges about the defect", "top": "a saddle", "sites": ["In3Zn"], "O_moves_Å": 0.81, "film's_change": {"furthest_move": "O by 0.82 Å", "move_over_0.5_Å": "2 O", "bonds_broken": "1 In–O", "bonds_made": "1 In–O"}, "moving_O's_metals": "Zn at 1.88 Å (4 O), In at 2.08 Å (5 O), In at 2.18 Å (6 O)", "atoms_within_3.5_Å_of_the_moving_O_xyz": "O 0.00 0.00 0.00; Zn 1.63 -0.70 0.61; In -1.94 0.31 0.67; In -0.45 0.62 -2.05; O -2.12 -0.94 -1.14; O 1.21 -2.31 -0.62; In -0.90 -2.53 -0.60; O -1.86 1.95 -0.68; O 1.67 0.37 -2.33; O -1.27 1.79 2.07; O 1.45 -0.41 2.67; Zn 0.47 1.42 2.82; O 3.37 0.10 0.72", "imaginary_wavenumber_cm⁻¹": 61, "over_the_lowest_site_eV": {"r²SCAN": 1.03, "DD-PBE0": 1.29, "HISS": 1.82, "HSE06, relaxed": 1.16}, "prefactor_from_r²SCAN's_lowest_site_THz": {"100 °C": 130.0, "200 °C": 120.0, "300 °C": 110.0, "400 °C": 110.0}, "share_of_the_network's_resistance_in_r²SCAN": {"100 °C": "1%", "400 °C": "1%"}}], "long-range_barrier_eV": {"r²SCAN": 1.02}, "its_range_across_methods": {"eV": 0.87, "percent_of_their_mean": 66}, "that_barrier_plus_the_lowest_site's_formation_energy_eV": {"r²SCAN": 3.19, "HSE06": 3.52, "DD-PBE0": 4.44, "HISS": 4.84, "HSE06, relaxed": 3.59}, "plainly_relaxed_vacancies_over_the_lowest_site_in_r²SCAN_eV": {"least": 0.36, "median": 1.7}, "level_(+2/0)_between_the_lowest_forms,_from_the_conduction_edge_eV": {"r²SCAN": 0.25, "HSE06": 0.07, "DD-PBE0": -0.3, "HISS": -0.05, "HSE06, relaxed": 0.03}, "diffusivity": {"100 °C": {"log10_of_D_in_cm²/s": {"r²SCAN": -15.0, "HSE06": -15.8, "DD-PBE0": -16.4, "HISS": -24.0, "HSE06, relaxed": -15.7}, "range_in_decades": 8.9, "log10_of_D_at_the_edge": {"r²SCAN": -15.0, "HSE06": -15.8, "DD-PBE0": -24.1, "HISS": -25.2, "HSE06, relaxed": -15.7}}, "200 °C": {"log10_of_D_in_cm²/s": {"r²SCAN": -12.3, "HSE06": -12.9, "DD-PBE0": -13.3, "HISS": -18.9, "HSE06, relaxed": -12.8}, "range_in_decades": 6.6, "log10_of_D_at_the_edge": {"r²SCAN": -12.3, "HSE06": -12.9, "DD-PBE0": -19.0, "HISS": -19.8, "HSE06, relaxed": -12.8}}, "300 °C": {"log10_of_D_in_cm²/s": {"r²SCAN": -10.5, "DD-PBE0": -11.3, "HISS": -15.5}, "range_in_decades": 5.0, "log10_of_D_at_the_edge": {"r²SCAN": -10.5}}, "400 °C": {"log10_of_D_in_cm²/s": {"r²SCAN": -9.3, "HSE06": -9.8, "DD-PBE0": -10.0, "HISS": -13.1, "HSE06, relaxed": -9.7}, "range_in_decades": 3.9, "log10_of_D_at_the_edge": {"r²SCAN": -9.3, "HSE06": -9.8, "DD-PBE0": -13.2, "HISS": -13.7, "HSE06, relaxed": -9.7}}}, "Arrhenius_fit_of_D": {"activation_energy_eV": {"r²SCAN": 0.96}, "log10_of_D0_in_cm²/s": {"r²SCAN": -2.1, "HSE06": -2.3, "DD-PBE0": -1.9, "HISS": 0.3, "HSE06, relaxed": -2.4}}, "notes": ["The defect was undone at 53 minima of charge +2, and gains of up to 0.52 eV were added back at 151 of all 645. Without that, r²SCAN's barrier in the search would be 1.43 eV and not 1.01.", "At 1 of these sites and saddles the modes failed, or didn't suit a minimum or a saddle, so the others' stand in.", "At 1 of the sites and tops that matter the run at the full cutoff failed or moved away, so the search's energy stands in."], "run_times": ["rough r²SCAN relaxations of a search, in our DFT code, 201 runs (162 atoms): 37 to 745 s each on 4 vCPUs (AMD EPYC, Intel Xeon).", "rough r²SCAN searches for saddles, from guesses or nudged elastic bands, with their descents, in our DFT code, 210 runs (161 atoms): 651 to 4,489 s each on 4 vCPUs (AMD EPYC, Intel Xeon).", "r²SCAN relaxation and single point, in our DFT code, 9 runs (161 atoms): 11 to 18 s each on one H200.", "single points in HSE06, DD-PBE0, HISS, with the search for lower states, in our DFT code, 15 runs (161 atoms): 35 to 64 s each on one H200.", "HSE06 relaxation and single point, in our DFT code, 10 runs (161 atoms): 19 to 27 s each on one H200.", "the whole cell's rough r²SCAN force constants, by finite differences, in our DFT code, 16 runs (161 atoms): 107 to 133 s each on one H200.", "r²SCAN relaxation and single point, in our DFT code (161 atoms): 13 s on one H100.", "r²SCAN saddle search and single point, in our DFT code, 6 runs (161 atoms): 12 to 14 s each on one H200.", "single points in HSE06, DD-PBE0, HISS, with the search for lower states, in our DFT code (161 atoms): 39 s on one H100.", "HSE06 saddle search and single point, in our DFT code, 6 runs (161 atoms): 24 to 32 s each on one H200.", "the molecule O₂ in each method, in our DFT code (2 atoms): 54 s on one H200."]}